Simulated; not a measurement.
{"series": "Adsorption of the radicals CH3, NH2, OH and F on β-Si₃N₄(0001) with 6.0 NH₂ and 6.0 NH per nm²", "what_changes": "the element", "about": "These values are gathered from the members' own records, and the series may have further members that aren't given here. A pair of members is compared in the methods that have both. The methods disagree on it if two put it in opposite orders, each by more than any stated margin, and it's otherwise too close to tell if one is within that margin. Signs are counted likewise. A percentage is null where the mean size is within the margin. Agreement between methods doesn't show that they're right.", "quantities": [{"quantity": "adsorption energy, in eV", "methods_and_checks": ["Plane-wave PAW DFT, with one adsorbate in a periodic slab's cell. A learned potential proposed the poses, r²SCAN+rVV10 relaxed the best, and the other functionals took its lowest structure, which they relaxed again on metals and left as it was elsewhere, so another form may be lower in them. Each value is for the lowest structure found in which the adsorbate stays whole, counted from the clean slab and the free adsorbate, and is negative for binding. A member that reacted in every start, or in effect in its lowest structure, is missing. Reactions weren't searched for and no barrier was calculated, so a member with no remark on a lower product may be only metastable too. Members can also differ in their cell, as each one's coverage shows, and unlike surfaces in their slab's thickness and in how fully they're ended."], "members": [{"member": "CH3", "note": "0.7 per nm²; no bond to the surface; its class is unchecked against measurements", "r²SCAN+rVV10": -0.15, "rev-vdW-DF2": -0.14, "RPBE-D3": -0.17, "HSE06-D3": -0.17, "ωB97M-V": -0.16}, {"member": "NH2", "note": "0.7 per nm²; hydrogen-bonded; its class is unchecked against measurements", "r²SCAN+rVV10": -0.32, "rev-vdW-DF2": -0.33, "RPBE-D3": -0.36, "HSE06-D3": -0.26, "ωB97M-V": -0.26}, {"member": "OH", "note": "0.7 per nm²; hydrogen-bonded; this state may have a partly filled band, so its energy may depend more than usual on the coverage; its class is unchecked against measurements; its own record has a doubt", "r²SCAN+rVV10": -0.85, "rev-vdW-DF2": -1.25, "RPBE-D3": -1.16, "HSE06-D3": -0.14}], "agreement": {"margin": 0.05, "all methods": {"on_each_member's_sign": {"agree": 3, "disagree": 0}, "on_each_pair's_order": {"agree": 1, "disagree": 1, "too_close_to_tell": 1}}, "rev-vdW-DF2 against r²SCAN+rVV10": {"on_each_member's_sign": {"agree": 3, "disagree": 0}, "on_each_pair's_order": {"agree": 3, "disagree": 0}, "mean_difference": -0.133, "mean_absolute_difference_as_percent_of_the_mean_size": 31.8, "mean_absolute_difference_in_changes_between_members_as_percent_of_their_mean_size": 58.6}, "RPBE-D3 against r²SCAN+rVV10": {"on_each_member's_sign": {"agree": 3, "disagree": 0}, "on_each_pair's_order": {"agree": 3, "disagree": 0}, "mean_difference": -0.123, "mean_absolute_difference_as_percent_of_the_mean_size": 28.0, "mean_absolute_difference_in_changes_between_members_as_percent_of_their_mean_size": 41.4}, "HSE06-D3 against r²SCAN+rVV10": {"on_each_member's_sign": {"agree": 3, "disagree": 0}, "on_each_pair's_order": {"agree": 1, "disagree": 1, "too_close_to_tell": 1}, "mean_difference": 0.25, "mean_absolute_difference_as_percent_of_the_mean_size": 59.8, "mean_absolute_difference_in_changes_between_members_as_percent_of_their_mean_size": 104.3}, "ωB97M-V against r²SCAN+rVV10": {"on_each_member's_sign": {"agree": 2, "disagree": 0}, "on_each_pair's_order": {"agree": 1, "disagree": 0}, "mean_difference": 0.025, "mean_absolute_difference_as_percent_of_the_mean_size": 14.9, "mean_absolute_difference_in_changes_between_members_as_percent_of_their_mean_size": 41.2}}}]}